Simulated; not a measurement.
{"reaction": "TiH2F2 + SiH4 → TiH3F + SiH3F", "what": "Exchange of ligands in the gas: F on Ti changes places with H on the Si of SiH4.", "about": "One reaction of two uncharged molecules in the gas. The first is a precursor for atomic layer or chemical vapour deposition, a fragment of one or the product of its earlier exchanges, and the other a co-reactant, etchant, by-product or radical that it may meet. Such reactions run where doses overlap, and are only analogues of those on a surface. The reaction was listed by rule, so the same pair may react faster in another way, and its molecules may never have been made. Each is taken as a monomer, though some, such as BH3 and many of Al's, dimerise. Formulas show which atoms are joined, and no multiple bonds.", "method": {"program": "PySCF 2.15.1, in Gaussian basis sets with density fitting. Elements beyond Kr have scalar-relativistic core potentials, and lighter ones no relativity.", "search": "The learned potential OrbMol-v2 searched each molecule's shapes, conformers and spins. It sought the path from random guesses with the bonds half made, and by drawing the free molecules together, and followed each saddle down on both sides. Isomers of one complex are taken to interconvert freely.", "structures": "The lowest few forms of each molecule and the lowest path's saddles were relaxed in ωB97X-D3(BJ), in def2-TZVP with def2-SVP on C and H. So were that path's intermediates, and the reactants' complex and the deepest one where the potential binds them by over 34 kJ/mol, in one whole spin. That functional also gave the harmonic vibrations (by finite differences), the dipoles, the Mayer bond orders and the Hirshfeld charges, whose free atoms are spherical, spin-restricted Hartree–Fock ones.", "energies": "Single points on those structures in def2-TZVPD, with no counterpoise correction. ωB97M-V is the main method, and each molecule has the spin that is lowest in it. Open shells are unrestricted, and so is a singlet saddle, pair's complex or molecule with a partly filled d shell, where ωB97X-D3(BJ) finds that lower. Those states were tested for stability only in that functional, from which the others start. The d⁰ molecules of Cr, Ru and Os were tested too, unless a doubt says otherwise, but are taken as open shells only where all four functionals prefer that by 8 kJ/mol or more, since exact exchange favours it. Other singlet molecules are restricted and untested. r²SCAN has no exact exchange, and usually puts barriers too low. Spin–orbit coupling is left out, but for the levels of free O, OH and halogen atoms, which are from separate first-order PBE0 runs in our DFT code.", "CCSD(T)": "On restricted Hartree–Fock orbitals with a frozen core, in def2-TZVPP, plus MP2's change on going to def2-QZVPP. It isn't extrapolated to a complete basis. Transition metals' outer s and p shells, and the d shells of Ga to Br and In to I, are correlated in these valence bases with no counterpoise correction, which overbinds their saddles and complexes (by up to 26 kJ/mol, or 39%, in a few tests in MP2).", "thermal_terms": "Ideal gases at 1 bar, of rigid rotors with unscaled harmonic vibrations, each in one conformer. The entropy of modes under about 100 cm⁻¹ is damped by Grimme's formula. All the methods share these terms.", "rates": "Transition-state theory from the free reactants over each saddle, with Eckart's tunnelling. That is in series with their meeting, as hard spheres 5 Å across, and with the products' parting, by detailed balance with such a meeting (or for a single product, with its falling apart at kT/h). They're forward rates, in the limit of high pressure, with any complex in a steady state. An error of 10 kJ/mol changes one eightfold at 300 °C. The shared entropies' error can be tenfold too, and isn't in the spread."}, "known_errors": ["Against measurements on small molecules, ωB97M-V missed three of our five marks. Its reaction enthalpies are off by 7 kJ/mol on average (8%) in 27 cases with no transition metal, which passed, and by 20 (24%) in 14 with one, which missed. Its 16 rates of abstraction are off threefold on average, which passed. Its 12 other rates are off twentyfold, and their changes between like cases by 106%, which missed. The worst are its only two of transition metals: Ti(NMe2)4 with NH3 is ten million times too slow, for no known reason, and Fe(CO)4 with H2, which changes spin, 20,000 times too fast. Its 20 activation energies are off by 7 kJ/mol (42%), which missed. In that order CCSD(T), which lacks that Ti case, is off by 6%, 16%, elevenfold, eightfold and 21%. Four more cases have no calculated rate. Nearly all the rates are of silanes and germanes, and none is of Mo, W, Ru, Rh or Ir, nor of an exchange between centres, a silylation, an addition to an oxo or a transfer of O.", "In 47 random cases with a rate, most of them small, a separate search from other random starts gave one over ten times higher in 1 (2%), by 300,000 times, and over ten times lower in 2.", "DFT refines only the potential's lowest saddle for a stage, unless that fails. "], "molecules": {"TiH2F2": {"spin": "singlet", "reacting_bonds": ["Ti–F 1.74 Å, order 0.98"], "dipole_D": 0.52, "symmetry_number": 2}, "SiH4": {"spin": "singlet", "reacting_bonds": ["Si–H 1.48 Å, order 0.96"], "charges_e": ["Si +0.29"], "dipole_D": 0.0, "symmetry_number": 12}, "TiH3F": {"spin": "singlet", "reacting_bonds": ["Ti–H 1.69 Å, order 0.97"], "dipole_D": 0.71, "symmetry_number": 3}, "SiH3F": {"spin": "singlet", "reacting_bonds": ["Si–F 1.61 Å, order 1.06"], "charges_e": ["Si +0.43"], "dipole_D": 1.32, "symmetry_number": 3}}, "reaction_enthalpy_at_298_K_kJ_mol": {"ωB97M-V": 106.1, "PW6B95-D3(BJ)": 110.4, "PBE0-D3(BJ)": 115.4, "r²SCAN-D4": 120.6, "CCSD(T)": 109.5, "range": "14.5 kJ/mol, 13% of their mean size", "signs": "agree"}, "of_which_zero_point_kJ_mol": -2.1, "reaction_entropy_at_298_K_J_mol_K": 8.5, "ωB97M-V_reaction_free_energy_at_1_bar_kJ_mol": {"100 °C": 102.9, "200 °C": 102.0, "300 °C": 101.1, "400 °C": 100.2}, "paths": [{"whole_spin": "singlet", "tries": 192, "path": "The lowest found. A lower one may exist.", "stages": [{"saddle_between": "the reactants' complex and the products' complex, by descents in DFT", "imaginary_mode_cm-1": "195i", "enthalpy_over_the_free_reactants_at_298_K_kJ_mol": {"ωB97M-V": 82.9, "PW6B95-D3(BJ)": 78.9, "PBE0-D3(BJ)": 78.7, "r²SCAN-D4": 84.2, "CCSD(T)": 75.1, "range": "9.1 kJ/mol, 11% of their mean size", "signs": "agree"}, "of_which_zero_point_kJ_mol": 6.7, "entropy_at_298_K_J_mol_K": -132.5, "parting": ["Ti–F 1.96 Å, order 0.39", "Si–H 1.73 Å, order 0.44"], "forming": ["Ti–H 1.78 Å, order 0.52", "Si–F 1.84 Å, order 0.56"], "other_bonds_between_the_two": ["Ti–Si 2.91 Å, order 0.22"], "charge_on_the_first_reactants_atoms_e": -0.03, "structure_Å": "Ti 0.00 0.00 0.00; F 1.38 -0.45 -1.31; F 0.38 0.64 1.59; H -1.54 -0.57 -0.02; H -1.03 1.01 -0.84; Si 1.35 -2.29 -1.20; H 0.07 -1.78 -0.14; H 2.05 -2.81 0.00; H 2.36 -2.25 -2.29; H 0.29 -3.17 -1.75"}], "lowest_complexes_found": [{"what": "the products' complex", "enthalpy_over_the_free_reactants_at_298_K_kJ_mol": {"ωB97M-V": 64.3, "PW6B95-D3(BJ)": 51.3, "PBE0-D3(BJ)": 50.9, "r²SCAN-D4": 57.2, "range": "13.4 kJ/mol, 24% of their mean size", "signs": "agree"}, "entropy_at_298_K_J_mol_K": -131.9, "parting": ["Ti–F 3.72 Å, order 0.02", "Si–H 1.75 Å, order 0.41"], "forming": ["Ti–H 1.75 Å, order 0.51", "Si–F 1.61 Å, order 1.09"], "other_bonds_between_the_two": ["Ti–Si 2.48 Å, order 0.58", "Ti–H 1.97 Å, order 0.27", "Ti–H 2.02 Å, order 0.24"], "charge_on_the_first_reactants_atoms_e": -0.22}]}], "rates": {"°C": [100, 200, 300, 400], "log10_rate_constant_cm3_per_molecule_and_s": {"ωB97M-V": [-25.0, -22.4, -20.6, -19.4], "PW6B95-D3(BJ)": [-24.7, -22.0, -20.3, -19.1], "PBE0-D3(BJ)": [-25.2, -22.1, -20.3, -19.1], "r²SCAN-D4": [-25.9, -22.7, -20.8, -19.5], "CCSD(T)": [-24.4, -21.6, -20.0, -18.8], "range": [1.5, 1.1, 0.8, 0.7]}, "ωB97M-V_log10_chance_per_collision": [-15.7, -13.1, -11.4, -10.2], "ωB97M-V_limited_at_300_°C_by": "a saddle", "ωB97M-V_tunnelling_factor_at_the_highest_saddle": [1.0, 1.0, 1.0, 1.0]}, "run_times": ["search over shapes, conformers and spins, with the learned potential OrbMol-v2, 4 runs (5 atoms): 13 to 27 s each on 4 vCPUs (AMD EPYC, Intel Xeon).", "ωB97X-D3(BJ) relaxations and vibrations, and single points in four functionals, in PySCF, 4 runs (5 atoms): 24 to 69 s each on 4 vCPUs (AMD EPYC).", "search for a reaction's path, with the learned potential OrbMol-v2, 2 runs (10 atoms): 144 to 310 s each on 16 vCPUs (AMD EPYC).", "ωB97X-D3(BJ) saddle search and vibrations, and single points in four functionals, in PySCF (10 atoms): 759 s on 8 vCPUs (AMD EPYC).", "ωB97X-D3(BJ) relaxation of a complex, its vibrations, and single points in four functionals, in PySCF (10 atoms): 309 s on 8 vCPUs (Intel Xeon).", "CCSD(T) in a triple-zeta basis, and MP2 in that and a quadruple-zeta one, in PySCF (10 atoms): 855 s on 8 vCPUs (AMD EPYC).", "CCSD(T) in a triple-zeta basis, and MP2 in that and a quadruple-zeta one, in PySCF, 4 runs (5 atoms): 18 to 105 s each on 4 vCPUs (AMD EPYC)."]}